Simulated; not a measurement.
{"formula": "BaYPd10", "space_group": "Pmmm", "property": "Bader charges", "method": {"name": "r²SCAN, with Bader's analysis of the density", "program": "our DFT code", "known_error": "In our tests on over 100 crystals, our DFT code's and VASP's mean charges of an element differed by 0.01 e in the median, and by about 0.3 e at most, in perchlorates, where our DFT code's match a calculation with all the electrons."}, "notes": ["Sites are numbered by element in the order of the structure's list, and are given only where an element's atoms differ by 0.05 e or more.", "A Bader charge is not an oxidation state: in a salt it's usually smaller, and in an alloy it also counts how the atoms share the space.", "Our own script averages the atoms' charges, and gives any maximum of the density on a bond between two like atoms of a non-metal or metalloid to those atoms.", "Electrons between the atoms, as in an electride, count as an atom's unless the density has a maximum there."], "values": {"mean_charges_e": {"Ba": 1.31, "Y": 1.91, "Pd": -0.32}, "charges_of_unlike_sites_e": {"Pd1": -0.29, "Pd2": -0.31, "Pd3": -0.37, "Pd4": -0.35, "Pd5": -0.3}, "mean_basin_volumes_Å3": {"Ba": 23.5, "Y": 15.7, "Pd": 18.3}}, "structure": {"cell": {"a": 4.458, "b": 5.346, "c": 9.333}, "sites": [["Ba", "1a", 0, 0, 0], ["Y", "1g", 0, 0.5, 0.5], ["Pd", "1d", 0.5, 0, 0.5], ["Pd", "1f", 0.5, 0.5, 0], ["Pd", "2q", 0, 0, 0.3448], ["Pd", "2r", 0, 0.5, 0.1868], ["Pd", "4v", 0.5, 0.2528, 0.258]], "relaxed_in": "r²SCAN", "starting_structure": "a guess, made by putting other elements into a known structure and scaling its cell"}, "ground_state": {"method": "r²SCAN", "program": "our DFT code", "energy_above_hull_meV_per_atom": 36, "magnetic_order": "none"}, "run_times": {"this_property": ["Our DFT code, r²SCAN single point with Bader charges (12 atoms, 392 k-points): 94 s on 4 vCPUs (Intel Xeon)."]}}